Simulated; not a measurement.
{"material": "Cmcm Pd₃Te₂(110) on R-3m SrUO₄(01-12)", "family": "metals on semiconductors and insulators", "design": {"substrate": "SrUO4", "film": "Pd3Te2", "fit": 1}, "method": "One abrupt interface between two stoichiometric slabs in vacuum, at 0 K, with the film strained to the substrate. Indices are on the axes of each space group's standard setting. Each crystal was relaxed beforehand in r²SCAN+rVV10 in VASP. The learned potential PET-MAD ranked its faces and endings, and with D3 chose the arrangement, and but for magnetic metals and some other magnets set the film's thinning and inner displacements and each slab's far face, which DFT holds as they are. r²SCAN+rVV10 in our DFT code (PAW, 480 eV, dipole correction) relaxed up to 6 Å on each side of the interface, and the same atoms of each slab alone, for up to three pairs of endings. The values are those of the pair with the highest work of separation less the cost of its two cuts, which is the potential's less what the bare slabs gain in DFT. Band edges are those of the unstrained bulk crystals in HSE06, plus any spin–orbit shift from r²SCAN in VASP, lined up by the atoms' potentials in each slab's middle, and followed to the interface along any field there.", "check_against_measurements": {"summary": "The barriers were compared with published measurements on 249 pairs, whatever face was measured and with a pair's two barriers related by its measured gap, and were 0.45 eV off for electrons and 0.53 for holes (root mean square), with the largest misses on wide gaps. Their differences between two substrates under one metal beat predicting none, though for electrons only narrowly without the gaps of over 5 eV, but those between two metals on one substrate didn't: they were 0.44 eV off against 0.38, though 70% of those measured at 0.2 eV or more had the right sign. The works were compared with those of 62 pairs, mostly from liquid drops on ceramics or glass and then raised by 28% (the median by which the solid metals' calculated surface energies exceed their liquids' measured surface tensions), and were 0.76 J/m² too high on average, most of all on nitrides, SiC and diamond, and their differences were worse than predicting none (1.04 against 0.54 J/m²). The dipole is unchecked. Where two metals' barriers were calculated to differ by 0.65 eV or more, the measured difference was typically a third of that, so a ranking of metals is the calculation's, and may not hold in real contacts. The 25 electron barriers that were calculated at 0.6 eV or less, with 1.5 eV or more for holes, were 0.5 eV too low on average. About a fifth of the library was added after this comparison: most of its magnets, ordered alloys and semimetals, every crystal of over 24 atoms, and those with Pr, Nd or a noble gas. Eleven electron barriers with those metals, seven of them Cr's, were then 0.77 eV off, or 0.43 without Cr on BN, which was 2.2 eV too low. Three more were stopped unfinished.", "properties": {"electron barrier": {"bar": "missed, with an error in a change of substrate of 0.63 eV, against a bar of 0.40 and 1.31 for predicting no change", "least_change_taken_as_resolved": "0.65 eV"}, "hole barrier": {"bar": "missed, with an error in a change of substrate of 0.80 eV, against a bar of 0.40 and 1.71 for predicting no change", "least_change_taken_as_resolved": "0.8 eV"}}, "failed": {"a barrier's change between two metals on one substrate": "an error of 0.44 eV, against a bar of 0.40 and 0.38 for predicting no change", "work of separation": "an error in a change of 1.04 J/m², against a bar of 0.45 and 0.54 for predicting no change"}}, "known_limit": "Against measurements of liquid metals on crystals with a gap, this method's works of separation did worse than predicting no change. They are those of ideal, clean faces, and can be many times the measured ones, above all on diamond, SiC and nitrides.", "warnings": ["Nothing tests how far the two crystals would react in time, or whether this interface could be grown. Other faces, endings or oxygen contents can give very different values."], "substrate": {"formula": "SrUO4", "space_group": "R-3m", "lattice_lengths_A": [3.905, 3.905, 18.553], "face": "(01-12)", "cells_in_the_ending": 1, "outer_planes_before_relaxing": "O₂, SrU at 0.9 Å, O₂ at 1.7 Å", "on_the_relaxed_bare_face": "each element's outermost atom lies at a depth of 0.0 Å for O, 0.8 Å for Sr and 1.0 Å for U", "hse06_gap_eV": 3.36, "r2scan_rvv10_gap_without_spin_orbit_coupling_eV": 2.35, "spin_orbit_coupling_included": true, "bare_ionisation_energy_eV": 6.97, "bare_electron_affinity_eV": 3.61}, "film": {"formula": "Pd3Te2", "space_group": "Cmcm", "lattice_lengths_A": [3.875, 12.691, 7.969], "face": "(110)", "cells_in_the_ending": 1, "outer_planes_before_relaxing": "Pd₂Te, Pd₂ at 0.9 Å, Pd₂Te at 1.6 Å, Te₂ at 2.7 Å", "on_the_relaxed_bare_face": "each element's outermost atom lies at a depth of 0.0 Å for Te and 0.9 Å for Pd", "note": "The lattice lengths are the unstrained crystal's, and the bare levels the strained film's.", "bare_work_function_eV": 4.94}, "fit": "1 cell of Pd₃Te₂(110) on 2 of SrUO₄(01-12), with [1-10] along [01-1-1], in 51.4 Å² and 112 atoms; the film is strained by −0.8% and −2.0% in the plane and +2.1% along its normal", "values": {"electron_barrier_eV": 0.63, "hole_barrier_eV": 2.74, "work_of_separation_J_per_m2": 0.79, "shortest_distance_across_A": 2.17, "interface_dipole_eV": 0.7}, "standard_errors": {}, "definitions": {"electron_barrier_eV": "The substrate's conduction edge less the Fermi level.", "hole_barrier_eV": "The Fermi level less the substrate's valence edge.", "work_of_separation_J_per_m2": "The energy to part the interface into two relaxed slabs, with the film still strained.", "shortest_distance_across_A": "The shortest distance between an atom of the substrate and one of the film.", "interface_dipole_eV": "How far joining raises the film's levels against the substrate's, from where a common vacuum level puts them."}, "search": ["the learned potential PET-MAD, with D3's dispersion, relaxed 48 placings of 3 pairs of endings, and has a work of separation of 0.93 J/m² for this one", "SrUO₄ ends, before relaxing and in one cell of its face, in O₂, SrU at 0.9 Å, O₂ at 1.7 Å", "Pd₃Te₂ ends, before relaxing and in one cell of its face, in Pd₂Te, Pd₂ at 0.9 Å, Pd₂Te at 1.6 Å, Te₂ at 2.7 Å"], "other_endings": ["in the same DFT with Pd₃Te₂ ending in Te₂, Pd₂Te at 1.2 Å, Pd₂ at 1.9 Å, Pd₂Te at 2.6 Å, which ranks 0.39 J/m² behind: electron barrier 1.09 eV, hole barrier 2.28 eV, dipole −0.05 eV and work of separation 0.41 J/m², with a bare work function of 4.65 eV for Pd₃Te₂ and Te–O nearest across (its joined cell's furthest atom, of Te, moved 0.36 Å)", "in the same DFT with Pd₃Te₂ ending in Te, Pd₂Te at 1.2 Å, Pd₂ at 1.9 Å, Pd₂Te at 2.6 Å (the cut goes through a plane of Te₂, and leaves it partly filled, with Te), which ranks 0.40 J/m² behind: electron barrier 1.02 eV, hole barrier 2.34 eV, dipole +0.23 eV and work of separation 0.34 J/m², with a bare work function of 4.86 eV for Pd₃Te₂ and Te–O nearest across (its joined cell's furthest atom, of O, moved 0.54 Å; less sure, for an unsettled relaxation)"], "bonding": "shortest distance across 2.17 Å (Pd–O, the film's atom first); contacts within 1.17 times their covalent radii and 0.7 Å of both atoms' shortest: Pd–O 3.9 per nm² at 2.17 Å, Te–U 1.9 per nm² at 3.48 Å, Te–Sr 3.9 per nm² at 3.51–3.52 Å, Pd–U 1.9 per nm² at 3.69 Å", "structure": {"cell_A": [[0.0, 6.583, 0.0], [-7.809, 0.0, 0.0], [0.0, 0.0, 48.0]], "symbols": "O O Sr U O O O O Sr U O O O O Sr U O O O O Sr U O O O O Sr U O O O O Sr U O O O O Sr U O O O O Sr U O O O O Sr U O O O O Sr U O O O O Sr U O O O O Sr U O O Te Te Te Pd Pd Pd Pd Pd Pd Te Te Te Te Pd Pd Pd Pd Pd Pd Te Te Te Te Pd Pd Pd Pd Pd Pd Te Te Te Te Pd Pd Pd Pd Pd Pd Te", "substrate_atoms": 72, "positions_from_the_learned_potential_A": [[-1.8, 3.25, 7.37], [-7.8, 5.77, 7.47], [-1.92, 0.7, 8.15], [-3.9, 4.01, 8.29], [-3.83, 2.14, 8.92], [-1.98, 4.96, 9.16], [-0.02, 4.31, 10.54], [-1.94, 0.49, 10.72], [-3.9, 1.93, 11.42], [-1.95, 5.23, 11.41], [-1.96, 3.39, 12.09], [-3.9, 6.09, 12.3], [-1.95, 5.55, 13.69], [-0.0, 1.67, 13.91], [-1.95, 3.11, 14.58], [-3.9, 6.4, 14.58], [-3.9, 4.55, 15.26], [-1.95, 0.66, 15.48], [-3.9, 0.13, 16.87], [-1.95, 2.83, 17.09], [-3.9, 4.27, 17.76], [-1.95, 0.98, 17.76], [-1.95, 5.7, 18.44], [-3.9, 1.82, 18.65], [-1.95, 1.29, 20.09], [-7.8, 3.99, 20.27], [-1.95, 5.47, 20.94], [-3.9, 2.15, 20.93], [-3.91, 0.32, 21.69], [-1.95, 3.05, 21.83], [-3.89, 2.48, 23.27], [-1.95, 5.3, 23.4], [-3.86, 0.13, 24.25], [-1.95, 3.4, 24.07], [-1.95, 1.62, 25.05], [-3.71, 4.22, 25.06], [-5.71, 3.25, 7.37], [-3.89, 5.77, 7.47], [-5.83, 0.7, 8.15], [-7.81, 4.01, 8.29], [-7.74, 2.14, 8.92], [-5.88, 4.96, 9.16], [-3.93, 4.31, 10.54], [-5.85, 0.49, 10.72], [-7.81, 1.93, 11.42], [-5.86, 5.23, 11.41], [-5.86, 3.39, 12.09], [0.0, 6.09, 12.3], [-5.86, 5.55, 13.69], [-3.9, 1.67, 13.91], [-5.86, 3.11, 14.58], [0.0, 6.4, 14.58], [-7.81, 4.55, 15.26], [-5.86, 0.66, 15.48], [0.0, 0.13, 16.87], [-5.86, 2.83, 17.09], [0.0, 4.27, 17.76], [-5.86, 0.98, 17.76], [-5.86, 5.7, 18.44], [0.0, 1.82, 18.65], [-5.86, 1.3, 20.1], [-3.91, 3.99, 20.27], [-5.86, 5.47, 20.94], [-0.01, 2.15, 20.94], [-7.8, 0.32, 21.69], [-5.86, 3.05, 21.87], [-0.01, 2.47, 23.27], [-5.85, 5.22, 23.46], [-0.03, 0.13, 24.25], [-5.85, 3.36, 24.04], [-5.85, 1.65, 24.91], [-0.17, 4.22, 25.05], [-4.0, 5.96, 40.63], [-7.69, 5.96, 40.63], [-1.94, 2.63, 40.13], [-7.34, 3.64, 39.38], [-4.34, 3.64, 39.38], [-1.94, 5.16, 39.11], [-5.84, 5.98, 38.71], [-0.52, 0.99, 38.5], [-3.36, 0.99, 38.51], [-5.84, 1.97, 38.01], [-3.85, 5.12, 36.96], [-0.02, 5.11, 36.96], [-1.94, 1.56, 36.16], [-7.28, 2.6, 35.76], [-4.42, 2.6, 35.76], [-1.95, 4.11, 35.25], [-5.83, 4.95, 35.0], [-0.49, 6.45, 34.5], [-3.36, 6.48, 34.5], [-5.85, 0.9, 34.2], [-3.89, 3.97, 33.23], [-7.8, 3.96, 33.23], [-1.93, 0.45, 32.27], [-7.29, 1.47, 31.96], [-4.42, 1.45, 31.96], [-1.95, 2.98, 31.45], [-5.85, 3.74, 31.03], [-0.52, 5.34, 30.75], [-3.36, 5.35, 30.75], [-5.85, 6.32, 30.48], [-3.74, 2.81, 29.35], [-0.15, 2.81, 29.34], [-1.94, 5.97, 28.42], [-7.3, 0.42, 28.33], [-4.4, 0.42, 28.34], [-1.94, 1.82, 27.44], [-5.85, 2.83, 27.74], [-0.49, 4.19, 27.15], [-3.4, 4.19, 27.16], [-5.85, 5.33, 26.87]], "relaxed_positions_A": [[-1.8, 3.25, 7.37], [-7.8, 5.77, 7.47], [-1.92, 0.7, 8.15], [-3.9, 4.01, 8.29], [-3.83, 2.14, 8.92], [-1.98, 4.96, 9.16], [-0.02, 4.31, 10.54], [-1.94, 0.49, 10.72], [-3.9, 1.93, 11.42], [-1.95, 5.23, 11.41], [-1.96, 3.39, 12.09], [-3.9, 6.09, 12.3], [-1.95, 5.55, 13.69], [0.0, 1.67, 13.91], [-1.95, 3.11, 14.58], [-3.9, 6.4, 14.58], [-3.9, 4.55, 15.26], [-1.95, 0.66, 15.48], [-3.9, 0.13, 16.87], [-1.95, 2.83, 17.09], [-3.9, 4.27, 17.76], [-1.95, 0.98, 17.76], [-1.95, 5.7, 18.44], [-3.9, 1.82, 18.65], [-1.95, 1.28, 20.06], [-7.81, 3.99, 20.26], [-1.95, 5.46, 20.95], [-3.9, 2.14, 20.94], [-3.91, 0.31, 21.67], [-1.95, 3.03, 21.81], [-3.91, 2.47, 23.2], [-1.95, 5.26, 23.42], [-3.88, 0.1, 24.26], [-1.95, 3.37, 24.06], [-1.95, 1.59, 24.94], [-3.78, 4.14, 25.0], [-5.71, 3.25, 7.37], [-3.89, 5.77, 7.47], [-5.83, 0.7, 8.15], [-7.81, 4.01, 8.29], [-7.74, 2.14, 8.92], [-5.88, 4.96, 9.16], [-3.93, 4.31, 10.54], [-5.85, 0.49, 10.72], [-7.81, 1.93, 11.42], [-5.86, 5.23, 11.41], [-5.86, 3.39, 12.09], [0.0, 6.09, 12.3], [-5.86, 5.55, 13.69], [-3.9, 1.67, 13.91], [-5.86, 3.11, 14.58], [0.0, 6.4, 14.58], [-7.81, 4.55, 15.26], [-5.86, 0.66, 15.48], [0.0, 0.13, 16.87], [-5.86, 2.83, 17.09], [0.0, 4.27, 17.76], [-5.86, 0.98, 17.76], [-5.86, 5.7, 18.44], [0.0, 1.82, 18.65], [-5.86, 1.29, 20.06], [-3.91, 3.99, 20.26], [-5.86, 5.46, 20.93], [-0.0, 2.14, 20.94], [-7.8, 0.31, 21.67], [-5.86, 3.03, 21.82], [0.0, 2.47, 23.2], [-5.85, 5.2, 23.42], [-0.02, 0.1, 24.26], [-5.85, 3.36, 24.04], [-5.86, 1.64, 24.86], [-0.12, 4.14, 25.0], [-4.0, 5.92, 40.65], [-7.7, 5.92, 40.65], [-1.94, 2.6, 40.16], [-7.34, 3.6, 39.41], [-4.34, 3.6, 39.4], [-1.94, 5.12, 39.14], [-5.85, 5.94, 38.73], [-0.52, 0.95, 38.52], [-3.36, 0.95, 38.53], [-5.85, 1.93, 38.04], [-3.86, 5.08, 36.98], [-0.02, 5.07, 36.99], [-1.94, 1.52, 36.18], [-7.28, 2.57, 35.79], [-4.42, 2.56, 35.78], [-1.95, 4.07, 35.28], [-5.84, 4.91, 35.02], [-0.5, 6.41, 34.53], [-3.36, 6.44, 34.52], [-5.86, 0.86, 34.22], [-3.9, 3.93, 33.25], [-7.8, 3.92, 33.26], [-1.93, 0.41, 32.29], [-7.29, 1.43, 31.98], [-4.43, 1.41, 31.98], [-1.95, 2.94, 31.45], [-5.85, 3.72, 31.1], [-0.51, 5.34, 30.77], [-3.38, 5.34, 30.77], [-5.85, 6.31, 30.49], [-3.8, 2.84, 29.41], [-0.09, 2.85, 29.41], [-1.95, 5.97, 28.44], [-7.31, 0.46, 28.34], [-4.39, 0.46, 28.34], [-1.95, 1.86, 27.57], [-5.85, 2.86, 27.7], [-0.49, 4.2, 27.14], [-3.4, 4.2, 27.14], [-5.85, 5.38, 26.87]], "largest_force_eV_per_A": 0.033}, "run_times": ["structure search with the learned potential PET-MAD and D3 (112 atoms): 302 s on 16 vCPUs (AMD EPYC).", "r²SCAN+rVV10 potentials and edges of a bulk crystal in our DFT code (6 atoms): 7 s on 16 vCPUs (Intel Xeon).", "HSE06 band edges of a bulk crystal in our DFT code (6 atoms): 26 s on 16 vCPUs (AMD EPYC).", "r²SCAN+rVV10 relaxation of a slab in our DFT code, 7 runs (72 to 112 atoms): 880 to 6,435 s each on 16 vCPUs (Intel Xeon).", "r²SCAN+rVV10 single point of a slab in our DFT code, 4 runs (72 to 112 atoms): 505 to 4,766 s each on 16 vCPUs (Intel Xeon).", "r²SCAN+rVV10 relaxation of a slab in our DFT code, 3 runs (40 atoms): 86 to 181 s each on 16 vCPUs (Intel Xeon).", "r²SCAN+rVV10 single point of a slab in our DFT code, 3 runs (40 atoms): 66 to 127 s each on 16 vCPUs (AMD EPYC, Intel Xeon)."]}